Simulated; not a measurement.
{"material": "P2/c NiWO₄(010) on R-3 NiTiO₃(0001)", "family": "junctions of semiconductors and insulators", "design": {"substrate": "NiTiO3", "film": "NiWO4", "fit": 1}, "method": "One abrupt interface between two stoichiometric slabs in vacuum, at 0 K, with the film strained to the substrate. Indices are on the axes of each space group's standard setting. Each crystal was relaxed beforehand in r²SCAN+rVV10 in VASP. The learned potential PET-MAD ranked its faces and endings, and with D3 chose the arrangement, and but for magnetic metals and some other magnets set the film's thinning and inner displacements and each slab's far face, which DFT holds as they are. r²SCAN+rVV10 in our DFT code (PAW, 480 eV, dipole correction) relaxed up to 6 Å on each side of the interface, and the same atoms of each slab alone, for up to three pairs of endings. The values are those of the pair with the highest work of separation less the cost of its two cuts, which is the potential's less what the bare slabs gain in DFT. Band edges are those of the unstrained bulk crystals in HSE06, plus any spin–orbit shift from r²SCAN in VASP, lined up by the atoms' potentials in each slab's middle, and followed to the interface along any field there.", "check_against_measurements": {"summary": "The valence offsets were compared with published measurements on 103 pairs, whatever face was measured, and the conduction offsets on 40, many of them derived from measured gaps. They were 0.91 and 0.93 eV off (root mean square). Half of the valence offsets were within 0.38 eV, but 19 missed by over 1 eV, and the worst by 3.9 eV. Sorted afterwards, those with a face that is said to be made neutral by a partly filled plane, or with a warning of a field, did no better than predicting no change, and those with a gap of over 6 eV were about 1.2 eV off. The work and the dipole are unchecked. About a fifth of the library was added after this comparison: most of its magnets, ordered alloys and semimetals, every crystal of over 24 atoms, and those with Pr, Nd or a noble gas.", "properties": {"valence offset": {"bar": "missed, with a mean error in a change of 0.92 eV, against a bar of 0.35 and 1.76 for predicting no change", "least_change_taken_as_resolved": "0.95 eV"}, "conduction offset": {"bar": "missed, with a mean error in a change of 0.70 eV, against a bar of 0.35 and 1.42 for predicting no change", "least_change_taken_as_resolved": "0.95 eV"}}}, "known_limit": "Our DFT code often warns that a k-mesh, which is shifted off Γ, lacks the crystal's symmetry. For 107 bulk crystals with that warning, the HSE06 gaps were within 0.1 eV of VASP's. Its effect on the slabs is untested.", "warnings": ["HSE06 can miss a magnet's gap by over 1 eV. It makes those of iron(III)'s and chromium(III)'s oxides too wide, and those of manganese(II)'s compounds too narrow.", "Only one relative direction of the two magnets' spins was tried.", "Nothing tests how far the two crystals would react in time, or whether this interface could be grown. Other faces, endings or oxygen contents can give very different values."], "substrate": {"formula": "NiTiO3", "space_group": "R-3", "lattice_lengths_A": [5.018, 5.018, 13.658], "face": "(0001)", "cells_in_the_ending": 1, "outer_planes_before_relaxing": "Ni, O₃ at 0.9 Å, Ti at 1.7 Å, Ti at 2.4 Å", "on_the_relaxed_bare_face": "each element's outermost atom lies at a depth of 0.0 Å for Ni, 0.5 Å for O and 1.3 Å for Ti", "hse06_gap_eV": 4.17, "r2scan_rvv10_gap_without_spin_orbit_coupling_eV": 2.34, "spin_orbit_coupling_included": false, "bare_ionisation_energy_eV": 6.54, "bare_electron_affinity_eV": 2.37}, "film": {"formula": "NiWO4", "space_group": "P2/c", "lattice_lengths_A": [4.557, 5.634, 4.89], "face": "(010)", "cells_in_the_ending": 1, "outer_planes_before_relaxing": "Ni₂O₄, W₂ at 1.1 Å, O₄ at 1.5 Å, O₄ at 2.7 Å", "on_the_relaxed_bare_face": "each element's outermost atom lies at a depth of 0.0 Å for O, 0.3 Å for Ni and 1.1 Å for W", "note": "The lattice lengths are the unstrained crystal's, and the bare levels the strained film's.", "hse06_gap_eV": 3.89, "r2scan_rvv10_gap_without_spin_orbit_coupling_eV": 2.11, "spin_orbit_coupling_included": false, "bare_ionisation_energy_eV": 7.42, "bare_electron_affinity_eV": 3.54}, "fit": "1 cell of NiWO₄(010) on 2 of NiTiO₃(0001), with [001] along [2-1-10], in 43.6 Å² and 176 atoms; the film is strained by +2.6% and −4.6% in the plane and +1.6% along its normal", "values": {"valence_offset_eV": -0.7, "conduction_offset_eV": -0.98, "work_of_separation_J_per_m2": 0.91, "shortest_distance_across_A": 2.0, "interface_dipole_eV": 0.19, "alignment": "staggered (type II), with the lower conduction edge in NiWO₄ and the higher valence edge in NiTiO₃"}, "standard_errors": {}, "definitions": {"valence_offset_eV": "The film's valence edge less the substrate's.", "conduction_offset_eV": "The film's conduction edge less the substrate's.", "work_of_separation_J_per_m2": "The energy to part the interface into two relaxed slabs, with the film still strained.", "shortest_distance_across_A": "The shortest distance between an atom of the substrate and one of the film.", "interface_dipole_eV": "How far joining raises the film's levels against the substrate's, from where a common vacuum level puts them."}, "search": ["the learned potential PET-MAD, with D3's dispersion, relaxed 32 placings, and has a work of separation of 1.15 J/m² for this one", "NiTiO₃ ends, before relaxing and in one cell of its face, in Ni, O₃ at 0.9 Å, Ti at 1.7 Å, Ti at 2.4 Å", "NiWO₄ ends, before relaxing and in one cell of its face, in Ni₂O₄, W₂ at 1.1 Å, O₄ at 1.5 Å, O₄ at 2.7 Å", "the potential has no spin, and was given Mg in place of Ni"], "other_endings": [], "bonding": "shortest distance across 2.00 Å (O–Ni, the film's atom first); contacts within 1.17 times their covalent radii and 0.7 Å of both atoms' shortest: O–Ni 4.6 per nm² at 2.00–2.02 Å, Ni–O 4.6 per nm² at 2.21–2.22 Å", "magnetism": ["bulk NiTiO₃ is antiferromagnetic, with 1.6 µB on Ni, which came lowest from 8 collinear starts in VASP's r²SCAN before it was relaxed, by 3 meV for each magnetic atom; longer and non-collinear orders weren't tried, and the real crystal's may differ", "in our DFT code's spheres, which differ from VASP's, its magnetic atoms nearest the interface have 1.5 to 1.6 µB on Ni, against 1.5 µB on Ni at the bare face; inside the slab they have 1.6 µB on Ni", "NiTiO₃'s cells are counted as magnetic ones, and its slab's moments needn't cancel", "bulk NiWO₄ is antiferromagnetic, with 1.6 µB on Ni, which came lowest from 7 collinear starts in VASP's r²SCAN before it was relaxed, by 11 meV for each magnetic atom; longer and non-collinear orders weren't tried, and the real crystal's may differ", "in our DFT code's spheres, which differ from VASP's, its magnetic atoms nearest the interface have 1.6 µB on Ni, against 1.6 µB on Ni at the bare face; inside the slab they have 1.6 µB on Ni", "NiWO₄'s cells are counted as magnetic ones, and its slab's moments needn't cancel", "NiWO₄'s edges leave out spin–orbit coupling", "with spins started as in the bulk, the joined cell has 0.0 µB, and its parts 0.0"], "moments_of_the_structures_atoms_bohr_magnetons": [1.55, 0.08, 0.08, 0.08, 0.01, -0.04, -0.07, -0.07, -0.07, -1.62, -1.63, -0.07, -0.07, -0.07, -0.04, 0.05, 0.07, 0.07, 0.07, 1.62, 1.62, 0.07, 0.07, 0.07, 0.05, -0.04, -0.07, -0.07, -0.07, -1.62, -1.63, -0.07, -0.07, -0.07, -0.04, 0.01, 0.04, 0.06, 0.06, 1.54, 1.55, 0.08, 0.08, 0.08, 0.01, -0.04, -0.07, -0.07, -0.07, -1.62, -1.63, -0.07, -0.07, -0.07, -0.04, 0.05, 0.07, 0.07, 0.07, 1.62, 1.62, 0.07, 0.07, 0.07, 0.05, -0.04, -0.07, -0.07, -0.07, -1.62, -1.61, -0.07, -0.07, -0.07, -0.04, 0.01, 0.04, 0.06, 0.09, 1.55, -0.02, 0.02, 0.02, -0.02, 1.57, -1.57, 0.0, -0.0, -0.05, 0.05, 0.05, -0.05, 0.02, -0.02, -0.02, 0.02, -0.0, 0.0, 1.64, -1.64, 0.05, -0.05, -0.05, 0.05, -0.05, 0.05, 0.05, -0.05, 1.63, -1.63, 0.0, -0.0, -0.02, 0.02, 0.02, -0.02, 0.02, -0.02, -0.02, 0.02, -0.0, 0.0, 1.63, -1.63, 0.06, -0.06, -0.06, 0.06, -0.06, 0.06, 0.06, -0.06, 1.63, -1.63, 0.0, -0.0, -0.02, 0.02, 0.02, -0.02, 0.02, -0.02, -0.02, 0.02, -0.0, 0.0, 1.62, -1.62, 0.06, -0.06, -0.06, 0.06, -0.06, 0.06, 0.06, -0.06, 1.62, -1.62, -0.0, -0.0, -0.01, 0.02, 0.02, -0.01, 0.05, -0.04, -0.03, 0.03, 0.0, 0.0, 1.6, -1.62, 0.04, -0.0, -0.01, 0.05], "structure": {"cell_A": [[5.018, 0.0, 0.0], [0.0, 8.692, 0.0], [0.0, 0.0, 53.76]], "symbols": "Ni O O O Ti Ti O O O Ni Ni O O O Ti Ti O O O Ni Ni O O O Ti Ti O O O Ni Ni O O O Ti Ti O O O Ni Ni O O O Ti Ti O O O Ni Ni O O O Ti Ti O O O Ni Ni O O O Ti Ti O O O Ni Ni O O O Ti Ti O O O Ni O O O O Ni Ni W W O O O O O O O O W W Ni Ni O O O O O O O O Ni Ni W W O O O O O O O O W W Ni Ni O O O O O O O O Ni Ni W W O O O O O O O O W W Ni Ni O O O O O O O O Ni Ni W W O O O O O O O O W W Ni Ni O O O O", "substrate_atoms": 80, "positions_from_the_learned_potential_A": [[2.51, 1.45, 6.68], [1.62, 3.08, 7.03], [4.36, 1.4, 7.03], [4.05, 4.21, 7.03], [5.02, 2.9, 7.87], [5.02, 8.69, 8.37], [0.84, 4.21, 9.24], [0.72, 1.51, 9.24], [3.46, 2.97, 9.24], [2.51, 1.45, 10.2], [5.02, 2.9, 10.73], [1.69, 0.14, 11.67], [1.79, 2.81, 11.67], [4.05, 1.39, 11.67], [2.51, 4.35, 12.46], [2.51, 1.45, 13.08], [0.82, 1.31, 13.87], [3.23, 2.98, 13.87], [3.48, 0.06, 13.87], [0.0, 2.9, 14.82], [5.02, 0.0, 15.27], [4.2, 1.59, 16.22], [4.3, 4.26, 16.22], [1.54, 2.84, 16.22], [2.51, 1.45, 17.02], [5.02, 2.9, 17.63], [3.33, 2.76, 18.43], [3.23, 0.09, 18.43], [0.97, 1.51, 18.43], [2.52, 4.35, 19.36], [2.49, 1.44, 19.93], [1.69, 3.06, 20.86], [4.32, 1.41, 20.82], [4.11, 4.29, 20.82], [5.01, 2.87, 21.68], [0.03, 8.68, 22.3], [1.04, 4.11, 23.28], [0.71, 1.49, 23.05], [3.59, 3.11, 22.97], [2.59, 1.59, 23.56], [5.02, 5.8, 6.68], [4.13, 7.43, 7.03], [1.85, 5.75, 7.03], [1.54, 8.56, 7.03], [2.51, 7.24, 7.87], [2.51, 4.35, 8.37], [3.35, 8.56, 9.24], [3.23, 5.86, 9.24], [0.95, 7.32, 9.24], [5.02, 5.8, 10.2], [2.51, 7.24, 10.73], [4.2, 4.49, 11.67], [4.3, 7.16, 11.67], [1.54, 5.74, 11.67], [0.0, 8.69, 12.46], [5.02, 5.79, 13.08], [3.33, 5.65, 13.87], [0.72, 7.33, 13.87], [0.97, 4.4, 13.87], [2.51, 7.24, 14.82], [2.51, 4.35, 15.27], [1.69, 5.94, 16.22], [1.79, 8.61, 16.22], [4.05, 7.19, 16.22], [0.0, 5.79, 17.02], [2.51, 7.24, 17.63], [0.82, 7.1, 18.43], [0.72, 4.43, 18.43], [3.48, 5.85, 18.43], [5.01, 0.0, 19.38], [0.02, 5.8, 19.89], [4.17, 7.38, 20.83], [1.76, 5.73, 20.86], [1.48, 8.58, 20.88], [2.58, 7.26, 21.71], [2.51, 4.38, 22.18], [3.29, 8.63, 22.9], [3.16, 5.91, 22.95], [0.79, 7.4, 23.4], [4.93, 5.66, 23.59], [1.83, 4.74, 47.07], [0.03, 6.87, 47.08], [1.82, 0.4, 47.07], [0.03, 2.52, 47.08], [3.44, 7.98, 46.62], [3.44, 3.63, 46.62], [0.93, 5.81, 45.97], [0.93, 1.46, 45.97], [4.41, 4.81, 45.47], [2.46, 6.8, 45.48], [4.41, 0.46, 45.47], [2.46, 2.46, 45.48], [4.99, 6.8, 44.27], [1.89, 4.81, 44.27], [4.99, 2.45, 44.27], [1.89, 0.46, 44.26], [3.44, 5.8, 43.84], [3.44, 1.45, 43.84], [0.93, 7.97, 42.9], [0.93, 3.63, 42.9], [2.67, 6.93, 42.69], [4.22, 4.68, 42.69], [2.67, 2.58, 42.69], [4.22, 0.33, 42.69], [1.74, 4.74, 41.24], [0.13, 6.86, 41.24], [1.74, 0.39, 41.24], [0.13, 2.52, 41.24], [3.44, 7.97, 41.07], [3.44, 3.63, 41.07], [0.93, 5.8, 40.05], [0.93, 1.46, 40.05], [4.35, 4.82, 39.69], [2.54, 6.78, 39.69], [4.35, 0.48, 39.69], [2.54, 2.43, 39.69], [0.03, 6.78, 38.43], [1.84, 4.82, 38.43], [0.03, 2.43, 38.43], [1.84, 0.48, 38.43], [3.44, 5.8, 38.08], [3.44, 1.45, 38.08], [0.94, 7.97, 37.05], [0.94, 3.63, 37.05], [2.64, 6.87, 36.88], [4.25, 4.74, 36.88], [2.64, 2.52, 36.88], [4.25, 0.39, 36.88], [1.74, 4.74, 35.52], [0.13, 6.86, 35.52], [1.74, 0.39, 35.52], [0.13, 2.52, 35.52], [3.44, 7.97, 35.35], [3.44, 3.63, 35.35], [0.93, 5.8, 34.32], [0.93, 1.46, 34.32], [4.35, 4.82, 33.97], [2.54, 6.78, 33.97], [4.35, 0.48, 33.97], [2.54, 2.43, 33.97], [0.03, 6.78, 32.71], [1.84, 4.82, 32.71], [0.03, 2.43, 32.71], [1.84, 0.48, 32.71], [3.44, 5.8, 32.36], [3.44, 1.45, 32.36], [0.94, 7.97, 31.33], [0.94, 3.63, 31.33], [2.64, 6.87, 31.16], [4.25, 4.74, 31.16], [2.64, 2.52, 31.16], [4.25, 0.39, 31.16], [1.7, 4.66, 29.68], [0.17, 6.92, 29.71], [1.7, 0.33, 29.7], [0.16, 2.58, 29.69], [3.44, 7.96, 29.55], [3.45, 3.63, 29.54], [0.93, 5.81, 28.54], [0.95, 1.45, 28.54], [4.39, 4.81, 28.16], [2.54, 6.76, 28.18], [4.35, 0.47, 28.17], [2.5, 2.45, 28.17], [0.05, 6.8, 26.93], [1.9, 4.78, 26.85], [5.0, 2.47, 26.9], [1.85, 0.42, 26.93], [3.45, 5.8, 26.54], [3.46, 1.4, 26.57], [0.95, 7.93, 25.52], [0.94, 3.6, 25.5], [2.69, 6.95, 25.46], [4.38, 4.82, 25.32], [2.53, 2.41, 25.36], [4.29, 0.36, 25.42]], "relaxed_positions_A": [[2.51, 1.45, 6.68], [1.62, 3.08, 7.03], [4.36, 1.4, 7.03], [4.05, 4.21, 7.03], [5.02, 2.9, 7.87], [5.02, 8.69, 8.37], [0.84, 4.21, 9.24], [0.72, 1.51, 9.24], [3.46, 2.97, 9.24], [2.51, 1.45, 10.2], [5.02, 2.9, 10.73], [1.69, 0.14, 11.67], [1.79, 2.81, 11.67], [4.05, 1.39, 11.67], [2.51, 4.35, 12.46], [2.51, 1.45, 13.08], [0.82, 1.31, 13.87], [3.23, 2.98, 13.87], [3.48, 0.06, 13.87], [0.0, 2.9, 14.82], [5.02, 0.0, 15.27], [4.2, 1.59, 16.22], [4.3, 4.26, 16.22], [1.54, 2.84, 16.22], [2.51, 1.45, 17.02], [5.02, 2.9, 17.63], [3.33, 2.76, 18.43], [3.23, 0.09, 18.43], [0.97, 1.51, 18.43], [2.51, 4.35, 19.41], [2.5, 1.45, 19.85], [1.69, 3.07, 20.83], [4.32, 1.41, 20.78], [4.1, 4.3, 20.8], [5.01, 2.89, 21.66], [0.05, 8.71, 22.21], [0.97, 4.19, 23.26], [0.77, 1.51, 22.99], [3.52, 3.01, 22.93], [2.6, 1.49, 23.58], [5.02, 5.8, 6.68], [4.13, 7.43, 7.03], [1.85, 5.75, 7.03], [1.54, 8.56, 7.03], [2.51, 7.24, 7.87], [2.51, 4.35, 8.37], [3.35, 8.56, 9.24], [3.23, 5.86, 9.24], [0.95, 7.32, 9.24], [5.02, 5.8, 10.2], [2.51, 7.24, 10.73], [4.2, 4.49, 11.67], [4.3, 7.16, 11.67], [1.54, 5.74, 11.67], [0.0, 8.69, 12.46], [5.02, 5.79, 13.08], [3.33, 5.65, 13.87], [0.72, 7.33, 13.87], [0.97, 4.4, 13.87], [2.51, 7.24, 14.82], [2.51, 4.35, 15.27], [1.69, 5.94, 16.22], [1.79, 8.61, 16.22], [4.05, 7.19, 16.22], [0.0, 5.79, 17.02], [2.51, 7.24, 17.63], [0.82, 7.1, 18.43], [0.72, 4.43, 18.43], [3.48, 5.85, 18.43], [5.03, 0.0, 19.39], [0.02, 5.79, 19.82], [4.21, 7.37, 20.77], [1.75, 5.73, 20.85], [1.52, 8.59, 20.82], [2.61, 7.25, 21.65], [2.52, 4.37, 22.19], [3.32, 8.62, 22.84], [3.27, 5.9, 22.91], [0.84, 7.42, 23.3], [4.99, 5.78, 23.68], [1.82, 4.73, 46.92], [0.02, 6.86, 46.92], [1.81, 0.39, 46.92], [0.02, 2.51, 46.92], [3.43, 7.97, 46.46], [3.43, 3.62, 46.46], [0.92, 5.8, 45.81], [0.92, 1.45, 45.81], [4.4, 4.8, 45.32], [2.45, 6.79, 45.32], [4.4, 0.45, 45.32], [2.45, 2.45, 45.32], [4.98, 6.79, 44.11], [1.88, 4.8, 44.11], [4.98, 2.44, 44.11], [1.88, 0.45, 44.11], [3.43, 5.79, 43.68], [3.43, 1.44, 43.68], [0.92, 7.96, 42.74], [0.92, 3.62, 42.75], [2.66, 6.92, 42.53], [4.21, 4.67, 42.53], [2.66, 2.57, 42.53], [4.21, 0.32, 42.53], [1.73, 4.73, 41.09], [0.12, 6.85, 41.09], [1.73, 0.38, 41.09], [0.12, 2.51, 41.09], [3.43, 7.96, 40.92], [3.43, 3.62, 40.92], [0.93, 5.79, 39.89], [0.93, 1.45, 39.89], [4.34, 4.81, 39.54], [2.53, 6.77, 39.54], [4.34, 0.47, 39.54], [2.53, 2.42, 39.54], [0.02, 6.77, 38.28], [1.83, 4.81, 38.28], [0.02, 2.42, 38.28], [1.83, 0.47, 38.28], [3.43, 5.79, 37.92], [3.43, 1.44, 37.92], [0.93, 7.96, 36.9], [0.93, 3.62, 36.9], [2.63, 6.86, 36.73], [4.24, 4.73, 36.72], [2.63, 2.51, 36.73], [4.24, 0.38, 36.72], [1.73, 4.73, 35.36], [0.12, 6.85, 35.36], [1.73, 0.38, 35.36], [0.12, 2.51, 35.36], [3.43, 7.96, 35.19], [3.43, 3.62, 35.19], [0.93, 5.79, 34.17], [0.93, 1.45, 34.17], [4.34, 4.81, 33.81], [2.53, 6.77, 33.81], [4.34, 0.47, 33.81], [2.53, 2.42, 33.81], [0.02, 6.77, 32.55], [1.83, 4.81, 32.55], [0.02, 2.42, 32.55], [1.83, 0.47, 32.55], [3.43, 5.79, 32.2], [3.43, 1.44, 32.2], [0.93, 7.96, 31.17], [0.93, 3.62, 31.17], [2.63, 6.86, 31.0], [4.24, 4.73, 31.0], [2.63, 2.51, 31.0], [4.24, 0.38, 31.0], [1.71, 4.65, 29.6], [0.15, 6.92, 29.6], [1.71, 0.31, 29.62], [0.15, 2.58, 29.61], [3.43, 7.96, 29.46], [3.44, 3.62, 29.46], [0.92, 5.79, 28.44], [0.93, 1.44, 28.45], [4.35, 4.8, 28.09], [2.53, 6.76, 28.1], [4.34, 0.46, 28.11], [2.52, 2.44, 28.1], [0.03, 6.79, 26.82], [1.84, 4.76, 26.79], [5.01, 2.48, 26.84], [1.84, 0.41, 26.87], [3.42, 5.79, 26.46], [3.45, 1.43, 26.5], [0.95, 7.96, 25.44], [0.9, 3.6, 25.4], [2.61, 6.93, 25.4], [4.3, 4.73, 25.27], [2.5, 2.46, 25.32], [4.32, 0.36, 25.39]], "largest_force_eV_per_A": 0.067}, "run_times": ["structure search with the learned potential PET-MAD and D3 (176 atoms): 328 s on 16 vCPUs (Intel Xeon).", "r²SCAN+rVV10 potentials and edges of a bulk crystal in our DFT code, 2 runs (20 to 24 atoms): 18 to 50 s each on 16 vCPUs (AMD EPYC, Intel Xeon).", "HSE06 band edges of a bulk crystal in our DFT code, 2 runs (20 to 24 atoms): 15 to 26 s each on 60 vCPUs (AMD EPYC, Intel Xeon).", "r²SCAN+rVV10 relaxation of a slab in our DFT code, 3 runs (80 to 176 atoms): 210 to 1,378 s each on 16 vCPUs (AMD EPYC).", "r²SCAN+rVV10 single point of a slab in our DFT code (176 atoms): 262 s on 60 vCPUs (AMD EPYC).", "r²SCAN+rVV10 single point of a slab in our DFT code, 2 runs (80 to 96 atoms): 134 to 211 s each on 16 vCPUs (AMD EPYC, Intel Xeon)."]}